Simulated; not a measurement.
{"film": "amorphous Ga–Zn oxide (Ga:Zn = 5:1)", "defect": "one H in an oxygen vacancy", "series": "Single H atoms in oxygen vacancies in amorphous Ga–Zn oxide (Ga:Zn = 5:1), from site to site", "method": "Plane-wave PAW DFT in our DFT code, at the one k-point (¼, ¼, ¼) and at the film's own fixed lattice. r²SCAN found the structures, with the middle of a smooth cutoff at 330 eV in the searches and then at 540 eV. HSE06, DD-PBE0 and HISS are single points at those structures, at 510 eV. DD-PBE0 has 1/ε∞ = 0.309 of exact exchange, by the film's calculated ε∞, and HISS is a double range-separated hybrid. An even number of electrons was relaxed without spin, and then tested for a lower magnetic state in r²SCAN, but in the hybrids only at saddles with a narrow gap. \"HSE06, relaxed\" is no single point, but has each structure converged again in HSE06. At each charge DFT relaxed starting structures about the site, and for a full shell that stayed there a learned potential proposed more. The lowest form at the site was taken, which needn't be the lowest in the cell. Where hops were searched, it then settled, step by step, into any lower minimum that it reaches with its electrons kept, either over less than 0.2 eV or, if that minimum is no hop away, by a way no higher than its lowest hop. Values are for the settled form unless they say otherwise. Only forms with the H on metal were searched, and a hydroxyl beside trapped electrons may lie lower. Further electrons count as the defect's if a metal within 4.2 Å of the H has a good share of them, so their trap may be a new bond beside it. Some starts at −1 moved metals or an O by 1 to 3 Å to make room for one, and how fast such a form arises is unknown. The learned potential followed up only the first round of those starts, and only where that gave a new or lower form. A hop moves an O or H by over 1.5 Å to another site, or changes what an H is bonded to. It keeps any trapped electrons at every minimum and saddle on its way, and in r²SCAN has a barrier back of at least 0.15 eV. Its barrier is r²SCAN's highest saddle over the start, with no zero-point energy or correction for images. Where it has several, those within 0.1 eV of that one were tested too, and some lower ones, as where its prefactor is large. Its rate adds the waiting time over any of them that lengthens the wait by a quarter or more in some method. An untested one may still be the slowest. A rate is along that one way, and counts no time in any minimum but the start. A hop's end may fall further. A single hop may be undone, so these aren't the activation energies of diffusion. Climbing-image nudged elastic bands (NEBs) ran towards the likeliest neighbouring minima. A saddle was sought at each hump, and any that converged was relaxed down both sides, until saddles, or NEBs with no hump, joined the two ends, or a few rounds had run. The lowest hops found are given, with each sort of end in turn. Rates are from harmonic transition-state theory with quantum modes and no thermal expansion, times Skodje and Truhlar's tunnelling factor for a parabolic barrier. A prefactor is one saddle's rate divided by exp(−barrier/kT), so it includes the zero-point energy, which the barrier leaves out. Every method's rate has r²SCAN's prefactor, in which any other mode within 15 cm⁻¹ of zero counts as 15. The modes are the whole cell's, at the lower cutoff. Structures and charges are r²SCAN's. In, Ga and Zn count as bonded to O within 2.65, 2.35 and 2.5 Å, and to H within 2.45, 2.2 and 2.25. A bond to O is broken or made if it passes that by 0.15 Å on both sides. Coordinates are in Å from the O, the vacant site, the H or the middle of two H.", "film's_making": "The film is modelled by 8 cubic, periodic and stoichiometric cells of 174 atoms, with no surface and no hydrogen of their own. A learned potential cooled each from a melt, at 10 K/ps from 1,900 to 700 K, at no pressure. r²SCAN relaxed the cells to zero pressure, though a cube keeps a shear stress of about 1 GPa, and aged them: it put a vacancy (neutral, and +2) or a proton at each O, or a hydride beside each metal atom, relaxed, undid that and relaxed again, and kept any form that was over 0.04 eV lower with no O–O or metal–metal bond. A wider search can still find lower ones. A sputtered or ALD film isn't made so, and its structure may differ.", "known_errors": "At 34 sites r²SCAN's search was repeated with twice the effort and another seed. Of their 50 lowest barriers, 37 stayed within 0.05 eV. The rest moved by a median of 24%, and three several-fold, mostly as the defect began in another form. At the full cutoff and with opposite finite differences, 12 hops' r²SCAN prefactors moved by 0.08 of a decade (root mean square; 20%), but the harmonic approximation itself wasn't tested. Converged again in cells eight times as large, in r²SCAN at the lower cutoff, 61 barriers moved by 0.10 eV (root mean square; 12% of their mean), and most where the defect rearranges the film widely. Nine more had saddles whose filled level lay over r²SCAN's conduction edge or within 0.3 eV of it, and at least four of those ionised. Even with their electrons kept at the defect, the nine fell by 25% on average (17% in HSE06 at those structures), and two by over 75%. At the same structures, 31 r²SCAN barriers differed in VASP by 0.05 eV (root mean square; 6%). Against the RPA at the same structures, 36 barriers of defects with H were on average 12% lower in r²SCAN, and 7 to 8% in HSE06 and DD-PBE0, while HISS's scattered by 12%. For 24 of bare vacancies, the root mean square difference was 5% in HSE06 and DD-PBE0, 10% in r²SCAN and 14% in HISS.", "lab_check": "We found no measured barrier or rate that is known to be this defect's, so these values are unchecked. Models of films' anneals and transistors' drift that were built on like calculations have missed their tests against measurements.", "cell": {"atoms": "Ga60 Zn12 O102", "side_Å": 12.78, "film's_density_g/cm³": 5.2}, "site": "cell 6, site 113 (Ga3), an O that was chosen at random, apart from its cell's others", "charges": [{"charge": "+1", "start": {"vacant_O_site_in_the_perfect_film": {"its_metals_(and_how_many_O_each_has)": "Ga at 1.83 Å (4 O), Ga at 1.84 Å (4 O), Ga at 1.92 Å (4 O)", "Bader_charge_e": -1.33, "electron's_potential_energy_over_the_mean_at_O_eV": -0.81}, "hydrogen_is": "H on metal", "hydrogen": [{"nearest_O_Å": 2.781, "its_metals": "Ga at 1.67 Å (3 O), Ga at 1.69 Å (3 O)", "Bader_charge_e": -0.45}]}, "search": "49 relaxations at neighbouring places, 50 NEBs and 54 saddles", "hops": [{"hop": "from H on metal to a hydroxyl", "saddles_on_the_way": 1, "H_moves_Å": [2.17], "film's_change": {"furthest_move": "Ga by 0.33 Å", "bonds_broken": "1 Ga–O", "bonds_made": "1 Ga–O"}, "saddle": {"its_unstable_mode_moves_most": "H", "hydrogen": [{"nearest_O_Å": 1.529, "its_metals": "Ga at 1.97 Å (3 O), Ga at 1.99 Å (3 O)", "Bader_charge_e": -0.01}], "atoms_within_3.5_Å_of_the_moving_H_xyz": "H 0.00 0.00 0.00; O 0.16 -0.33 1.48; Ga -1.33 -0.25 -1.43; Ga 0.59 1.50 -1.16; Ga 0.24 1.47 1.99; O 0.80 2.33 0.48; O -1.80 -1.74 -0.47; Ga 1.89 -1.43 1.61; Ga -0.42 -2.92 -0.06; O 2.85 0.11 0.89; O 1.45 -2.68 0.26; O -2.77 0.87 -1.01; Zn -1.41 -1.35 2.54; O 2.33 1.74 -1.63; O 2.71 -1.10 -1.67; O -0.36 2.56 -2.32", "imaginary_wavenumber_cm⁻¹": 1206}, "end": {"hydrogen_is": "a hydroxyl", "hydrogen": [{"nearest_O_Å": 0.973, "next_O_Å": 2.26, "between_those_O_Å": 3.1, "nearest_O's_metals": "Ga at 1.89 Å (4 O), Zn at 2.12 Å (4 O)", "Bader_charge_e": 0.57}], "trapped_electrons": {"in_a_bond_whose_level_is_mixed_with_r²SCAN's_highest_valence_state,_or_lies_under_it": "Ga with 3 O (and gains 0.64 e), Ga with 3 O (and gains 0.61 e)", "closest_of_those_metals": "Ga–Ga at 2.41 Å, against 3.21 in the perfect film"}}, "end_over_the_start_eV": {"r²SCAN": -0.13, "HSE06": -0.2, "DD-PBE0": -0.19, "HISS": -0.17, "HSE06, relaxed": -0.2}, "barrier_eV": {"r²SCAN": 1.16, "HSE06": 1.21, "DD-PBE0": 1.29, "HISS": 1.42, "HSE06, relaxed": 1.22}, "barrier's_range_across_methods": {"eV": 0.27, "percent_of_their_mean": 21}, "zero-point_change_eV": -0.08, "rates": {"100 °C": {"prefactor_THz": 110.0, "log10_of_the_rate_per_second": {"r²SCAN": -1.6, "HSE06": -2.4, "DD-PBE0": -3.4, "HISS": -5.2, "HSE06, relaxed": -2.5}, "range_in_decades": 3.6, "H's_rate_over_D's": 4.0}, "250 °C": {"prefactor_THz": 35.0, "log10_of_the_rate_per_second": {"r²SCAN": 2.4, "HSE06": 1.8, "DD-PBE0": 1.1, "HISS": -0.2, "HSE06, relaxed": 1.8}, "range_in_decades": 2.6, "H's_rate_over_D's": 2.3}, "400 °C": {"prefactor_THz": 22.0, "log10_of_the_rate_per_second": {"r²SCAN": 4.7, "HSE06": 4.2, "DD-PBE0": 3.7, "HISS": 2.7, "HSE06, relaxed": 4.2}, "range_in_decades": 2.0, "H's_rate_over_D's": 1.9}}}, {"hop": "from H on metal to a hydroxyl", "saddles_on_the_way": 3, "H_moves_Å": [2.2], "film's_change": {"furthest_move": "O by 1.02 Å", "move_over_0.5_Å": "2 O and 1 Ga", "bonds_broken": "3 Ga–O", "bonds_made": "2 Ga–O and 1 Zn–O"}, "saddle": {"its_unstable_mode_moves_most": "H", "hydrogen": [{"nearest_O_Å": 1.519, "its_metals": "Ga at 1.77 Å (4 O), Ga at 1.99 Å (3 O)", "Bader_charge_e": -0.1}], "atoms_within_3.5_Å_of_the_moving_H_xyz": "H 0.00 0.00 0.00; O 1.27 0.13 0.82; Ga 0.12 1.70 -0.48; Ga -1.84 -0.14 -0.75; Ga 1.06 -1.16 2.16; O -0.50 -0.24 2.71; O 0.10 2.49 1.20; O 2.21 -1.22 -1.14; O 1.82 1.85 -1.07; Ga 2.85 0.38 -0.24; O -2.38 -1.62 0.23; O 0.78 -2.64 0.99; Ga 1.00 -1.17 -2.54; O -0.51 -2.07 -2.26; Ga -1.08 -2.85 0.69; Ga -0.42 1.58 2.71; O -0.95 2.72 -1.57; O -3.32 0.97 -0.30", "imaginary_wavenumber_cm⁻¹": 1258}, "end": {"hydrogen_is": "a hydroxyl", "hydrogen": [{"nearest_O_Å": 0.974, "next_O_Å": 1.83, "between_those_O_Å": 2.48, "nearest_O's_metals": "Ga at 1.95 Å (6 O), Ga at 1.96 Å (5 O)", "Bader_charge_e": 0.6}], "trapped_electrons": {"in_a_bond_whose_level_is_mixed_with_r²SCAN's_highest_valence_state,_or_lies_under_it": "Ga with 3 O (and gains 0.66 e), Ga with 3 O (and gains 0.56 e)", "closest_of_those_metals": "Ga–Ga at 2.45 Å, against 3.21 in the perfect film"}}, "end_over_the_start_eV": {"r²SCAN": -0.5, "HSE06": -0.62, "DD-PBE0": -0.63, "HISS": -0.68, "HSE06, relaxed": -0.62}, "barrier_eV": {"r²SCAN": 1.31, "HSE06": 1.32, "DD-PBE0": 1.35, "HISS": 1.41, "HSE06, relaxed": 1.31}, "barrier's_range_across_methods": {"eV": 0.1, "percent_of_their_mean": 8}, "zero-point_change_eV": -0.06, "rates": {"100 °C": {"prefactor_THz": 60.0, "log10_of_the_rate_per_second": {"r²SCAN": -3.9, "HSE06": -4.0, "DD-PBE0": -4.5, "HISS": -5.3, "HSE06, relaxed": -4.0}, "range_in_decades": 1.4, "H's_rate_over_D's": 4.0}, "250 °C": {"prefactor_THz": 21.0, "log10_of_the_rate_per_second": {"r²SCAN": 0.7, "HSE06": 0.6, "DD-PBE0": 0.3, "HISS": -0.3, "HSE06, relaxed": 0.7}, "range_in_decades": 1.0, "H's_rate_over_D's": 2.2}, "400 °C": {"prefactor_THz": 14.0, "log10_of_the_rate_per_second": {"r²SCAN": 3.4, "HSE06": 3.3, "DD-PBE0": 3.0, "HISS": 2.6, "HSE06, relaxed": 3.3}, "range_in_decades": 0.8, "H's_rate_over_D's": 1.8}}}, {"hop": "from H on metal to a hydroxyl", "saddles_on_the_way": 1, "H_moves_Å": [2.4], "film's_change": {"furthest_move": "Ga by 0.40 Å"}, "saddle": {"its_unstable_mode_moves_most": "H", "hydrogen": [{"nearest_O_Å": 1.46, "its_metals": "Ga at 1.72 Å (3 O), Ga at 2.07 Å (3 O), Ga at 2.20 Å (4 O)", "Bader_charge_e": -0.04}], "atoms_within_3.5_Å_of_the_moving_H_xyz": "H 0.00 0.00 0.00; O -0.03 -1.19 -0.84; Ga -1.62 0.30 0.51; Ga 0.43 1.93 0.61; Ga 1.66 -0.68 -1.28; O -2.38 -0.01 -1.15; O 2.58 -0.57 0.30; O -1.96 -1.17 1.55; O 1.63 1.01 -2.11; Ga -1.35 -1.08 -2.36; Ga -0.57 -2.36 1.93; O -0.52 3.08 -0.45; O 2.20 2.28 0.29; O 1.30 -2.17 2.27; O -2.99 1.43 0.96", "imaginary_wavenumber_cm⁻¹": 1250}, "end": {"hydrogen_is": "a hydroxyl", "hydrogen": [{"nearest_O_Å": 0.969, "next_O_Å": 2.12, "between_those_O_Å": 3.08, "nearest_O's_metals": "Ga at 1.87 Å (4 O), Ga at 2.15 Å (5 O), Ga at 2.20 Å (5 O)", "Bader_charge_e": 0.58}], "trapped_electrons": {"in_a_bond_whose_level_is_mixed_with_r²SCAN's_highest_valence_state,_or_lies_under_it": "Ga with 3 O (and gains 0.67 e), Ga with 3 O (and gains 0.58 e)", "closest_of_those_metals": "Ga–Ga at 2.39 Å, against 3.21 in the perfect film"}}, "end_over_the_start_eV": {"r²SCAN": -0.07, "HSE06": -0.17, "DD-PBE0": -0.18, "HISS": -0.22, "HSE06, relaxed": -0.17}, "barrier_eV": {"r²SCAN": 1.33, "HSE06": 1.36, "DD-PBE0": 1.42, "HISS": 1.5, "HSE06, relaxed": 1.37}, "barrier's_range_across_methods": {"eV": 0.17, "percent_of_their_mean": 12}, "zero-point_change_eV": -0.06, "rates": {"100 °C": {"prefactor_THz": 110.0, "log10_of_the_rate_per_second": {"r²SCAN": -4.0, "HSE06": -4.4, "DD-PBE0": -5.1, "HISS": -6.3, "HSE06, relaxed": -4.5}, "range_in_decades": 2.3, "H's_rate_over_D's": 3.7}, "250 °C": {"prefactor_THz": 39.0, "log10_of_the_rate_per_second": {"r²SCAN": 0.7, "HSE06": 0.4, "DD-PBE0": -0.1, "HISS": -0.9, "HSE06, relaxed": 0.4}, "range_in_decades": 1.6, "H's_rate_over_D's": 2.1}, "400 °C": {"prefactor_THz": 27.0, "log10_of_the_rate_per_second": {"r²SCAN": 3.5, "HSE06": 3.2, "DD-PBE0": 2.8, "HISS": 2.2, "HSE06, relaxed": 3.2}, "range_in_decades": 1.3, "H's_rate_over_D's": 1.8}}}]}], "note_on_the_runs": "A run of rough relaxations has up to four, with the time of all and the steps of the longest.", "run_times": ["rough r²SCAN relaxations of a search, in our DFT code, 14 runs (174 atoms): 442 to 2,200 s each on 4 vCPUs (AMD EPYC, Intel Xeon).", "rough r²SCAN bands, with their saddles and descents, in our DFT code, 16 runs (174 atoms): 195 to 6,284 s each on 4 vCPUs (AMD EPYC, Intel Xeon).", "rough r²SCAN bands, with their saddles and descents, in our DFT code, 33 runs (174 atoms): 267 to 1,884 s each on 8 vCPUs (AMD EPYC, Intel Xeon).", "rough r²SCAN bands, with their saddles and descents, in our DFT code (174 atoms): 66 s on one H100.", "r²SCAN saddle search and single point, in our DFT code, 3 runs (174 atoms): 14 to 18 s each on one H100.", "single points in HSE06, DD-PBE0, HISS, with the search for lower states, in our DFT code, 6 runs (174 atoms): 39 to 49 s each on one H100.", "HSE06 saddle search and single point, in our DFT code, 3 runs (174 atoms): 24 to 28 s each on one H100.", "r²SCAN relaxation and single point, in our DFT code, 3 runs (174 atoms): 12 to 15 s each on one H100.", "HSE06 relaxation and single point, in our DFT code, 3 runs (174 atoms): 21 to 30 s each on one H100.", "the whole cell's rough r²SCAN force constants, by finite differences, in our DFT code, 4 runs (174 atoms): 167 to 230 s each on one H100."]}